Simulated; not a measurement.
{"subject": "Diffusion of the Ru interstitial along the Σ5 (210)[001] symmetric tilt boundary of RuAl (CsCl type)", "series": ["Interstitials diffusing along the Σ5 (210)[001] symmetric tilt boundary of RuAl (CsCl type), in which the moving element changes", "Diffusion of the Ru interstitial along grain boundaries of RuAl (CsCl type), in which the boundary changes"], "method": "Plane-wave PAW r²SCAN, at a cutoff of 450 eV, with no spin–orbit coupling, zero-point energy, tunnelling or entropy. The periodic cell has 204 sites and one defect, 8.9 Å from its images. Its size is fixed, as are the atoms at its second boundary, 11.6 Å away. The perfect crystal's cell has 128 sites, and meshes that are about as dense. A learned potential proposed the defect's forms and the hops between them, some of several atoms at once, within about 4.5 Å of the boundary. An optimiser of ours then relaxed on r²SCAN's forces the forms that might be lowest, and the forms and saddles of the lowest routes, aiming at 0.03 eV/Å, on 3 k-points and with a Gaussian smearing of 0.25 eV. Those runs had no spin. Hops in which atoms pass from site to site in a ring round the cell, or that take an antisite about half its width from the rest of the defect, were left out. Each relaxed hop was traced from end to end, in steps that move no atom by more than about 1 Å, so a short one may have no points but its ends and its top. No frequencies were calculated. Each energy is a single point on 20 k-points, with a search for lower electronic states, extrapolated from a smearing of 0.15 eV. There the program solves a few k-points and interpolates to the rest, and the search's trials take a coarser mesh. The other methods are such single points on r²SCAN's deciding structures, on 20 k-points, scaled to their own volume of RuAl: PBEsol (360 eV, lengths × 0.9975) and RPBE (360 eV, lengths × 1.0131). Lengths, charges and moments are r²SCAN's. A route is a chain of hops that carries the defect on without end, at least partly along the named direction, and its migration barrier is its highest point over that defect's lowest form. Forms with Ru on the other element's site, beside an extra atom of that, were sought too, and a barrier counts from one if it's lowest. Hops to them weren't sought systematically, though any that turned up count, and that atom wasn't followed away. The clean boundary has the crystal's composition, and a strongly bound defect may mean that a real one doesn't. Each migration barrier counts from the lowest state in its own cell, so where the boundary binds the mover it can have a higher one than the crystal and still carry more.", "known_errors": "In random cases without a gap, a second search, twice as hard and on another potential, changed the easiest direction's value by 0.03 eV on average (2% of the mean value), and by over 0.1 eV in 4 of 32, and the other direction's by 0.02 eV on average (1% of the mean value), and by over 0.1 eV in 3 of 32. In tests, mostly of metals' grain boundaries, a new search in a cell of about twice the area changed the easiest direction's value by 0.15 eV on average (8% of the mean value), and by over 0.1 eV in 7 of 12, and the other direction's by 0.13 eV on average (6% of the mean value), and by over 0.1 eV in 3 of 11. One ordered boundary or interface at 0 K isn't a real one, which is more disordered and has many routes.", "lab_check": "Too few measurements could be compared to pass or fail our migration barriers in conducting compounds. The mean error of r²SCAN was 1.56 eV for 3 loosely measured activation energies of guests in films of TiN (205% of their size, with all of ours too high). Such measurements disagree widely, and a film may have open gaps between its grains.", "clean_boundary": {"method": "r²SCAN", "crystal": "CsCl type", "sigma": 5, "disorientation_deg": 36.87, "energy_J_m2": 1.198, "excess_volume_A": 0.22, "work_of_separation_J_m2": 3.83, "roomiest_hole_radius_A": 2.08, "roomiest_hole_radius_in_the_bulk_A": 1.67, "repeat_in_coincidence_cells": 2, "found_by": "A search of 1,671 trials on interatomic potentials, ranked by the learned PET-MAD, varied the grains' slide, the boundary's number of atoms and its repeat, at the crystal's composition. r²SCAN relaxed the lowest candidates, and this is the lowest of those that ended soundly, or the simplest that ties with it."}, "doubts": ["Some of these results are doubtful; see the notes after them."], "in_the_perfect_crystal": [{"defect": "the Ru interstitial", "searched": {"PET-MAD": {"starts": 88, "forms": 2, "paths": 24}, "r²SCAN": {"forms": 2, "paths": 1}}, "forms": [{"form": "A", "atoms_between_sites": ["Ru", "Ru"], "Ru_atom_farthest_off_a_site": {"neighbours_A": {"Ru": [2.31, 2.36], "Al": [2.44, 2.44, 2.44, 2.44]}, "next_atom_beyond_those_A": 3.05, "Voronoi_volume_A3": 13.1, "from_the_nearest_Ru_site_A": 1.16, "Bader_charge_e": -1.37}, "host_atoms_well_off_their_sites": 2, "over_the_lowest_form_eV": {"r²SCAN": 0.0}}], "main_hops": [{"hop": 1, "between_forms": ["A", "A"], "atoms_that_move_A": [["Ru", 1.3], ["Ru", 1.3], ["Ru", 1.16], ["Ru", 1.16], ["Ru", 1.06]], "Ru_at_the_top": {"neighbours_A": {"Ru": [2.34, 2.37], "Al": [2.47, 2.47, 2.47, 2.47]}, "next_atom_beyond_those_A": 3.0, "Voronoi_volume_A3": 13.3, "Bader_charge_e": -1.35}, "top_over_its_two_ends_eV": {"r²SCAN": [0.07, 0.07]}, "top_over_the_lowest_form_eV": {"r²SCAN": 0.07}}], "lowest_route_in_any_direction": {"hops_in_a_repeat": 1, "repeat_A": 5.97, "highest_hop": 1, "migration_barrier_eV": {"r²SCAN": 0.07, "PBEsol": 0.07, "RPBE": 0.06}}}], "at_the_boundary": [{"defect": "the Ru interstitial", "searched": {"PET-MAD": {"starts": 375, "forms": 37, "paths": 293}, "r²SCAN": {"forms": 7, "paths": 5, "further_tops_looked_at": 4}}, "forms": [{"form": "A", "antisites": ["Ru on Al"], "atoms_between_sites": ["Al", "Ru"], "Ru_atom_farthest_off_a_site": {"height_A": 1.92, "neighbours_A": {"Ru": [2.54, 2.55, 2.58, 2.65, 2.68, 2.69, 2.72, 2.93, 2.94], "Al": [2.78, 2.96, 2.99]}, "next_atom_beyond_those_A": 3.24, "Voronoi_volume_A3": 14.4, "from_the_nearest_Ru_site_A": 2.54, "moment_muB": 0.78}, "host_atoms_well_off_their_sites": 3, "over_the_lowest_form_eV": {"r²SCAN": 0.0}}, {"form": "B", "antisites": ["Ru on Al"], "atoms_between_sites": ["Al", "Ru"], "Ru_atom_farthest_off_a_site": {"height_A": 2.0, "neighbours_A": {"Ru": [2.49, 2.6, 2.61, 2.61, 2.62, 2.68, 2.7, 2.95, 2.96], "Al": [2.78, 2.87, 3.03, 3.11, 3.2]}, "next_atom_beyond_those_A": 3.92, "Voronoi_volume_A3": 14.1, "from_the_nearest_Ru_site_A": 2.5, "moment_muB": 0.76}, "host_atoms_well_off_their_sites": 3, "over_the_lowest_form_eV": {"r²SCAN": 0.1}}, {"form": "C", "atoms_between_sites": ["Ru", "Ru", "Ru"], "Ru_atom_farthest_off_a_site": {"height_A": 0.13, "neighbours_A": {"Ru": [2.33, 2.33, 2.37, 2.58, 2.82, 2.9], "Al": [2.54, 2.54, 2.64, 2.65]}, "next_atom_beyond_those_A": 3.51, "Voronoi_volume_A3": 12.7, "from_the_nearest_Ru_site_A": 1.71}, "host_atoms_well_off_their_sites": 1, "over_the_lowest_form_eV": {"r²SCAN": 0.18}}, {"form": "D", "antisites": ["Ru on Al"], "atoms_between_sites": ["Al", "Ru"], "Ru_atom_farthest_off_a_site": {"height_A": 2.08, "neighbours_A": {"Al": [2.46, 2.78, 2.91, 2.97, 3.07, 3.07], "Ru": [2.56, 2.58, 2.6, 2.62, 2.65, 2.7, 3.05, 3.18]}, "next_atom_beyond_those_A": 4.07, "Voronoi_volume_A3": 14.0, "from_the_nearest_Ru_site_A": 2.49, "moment_muB": 0.94}, "host_atoms_well_off_their_sites": 3, "over_the_lowest_form_eV": {"r²SCAN": 0.43}}, {"form": "E", "atoms_between_sites": ["Ru"], "Ru_atom_farthest_off_a_site": {"height_A": 0.15, "neighbours_A": {"Al": [2.29, 2.3, 2.42, 2.42, 2.5, 2.5], "Ru": [2.45, 2.46, 2.71]}, "next_atom_beyond_those_A": 3.1, "Voronoi_volume_A3": 11.5, "from_the_nearest_Ru_site_A": 2.19, "moment_muB": 0.19}, "host_atoms_well_off_their_sites": 1, "over_the_lowest_form_eV": {"r²SCAN": 0.44}}, {"form": "F", "atoms_between_sites": ["Ru", "Ru"], "Ru_atom_farthest_off_a_site": {"height_A": 1.62, "neighbours_A": {"Ru": [2.23, 2.44, 2.72], "Al": [2.34, 2.34, 2.56, 2.56, 2.62, 2.62]}, "next_atom_beyond_those_A": 3.1, "Voronoi_volume_A3": 11.9, "from_the_nearest_Ru_site_A": 1.13, "moment_muB": 0.19}, "host_atoms_well_off_their_sites": 2, "over_the_lowest_form_eV": {"r²SCAN": 0.81}}, {"form": "G", "atoms_between_sites": ["Ru"], "Ru_atom_farthest_off_a_site": {"height_A": 1.74, "neighbours_A": {"Ru": [2.28, 2.36, 2.71], "Al": [2.3, 2.31, 2.56, 2.56, 2.62, 2.63]}, "next_atom_beyond_those_A": 3.24, "Voronoi_volume_A3": 11.9, "from_the_nearest_Ru_site_A": 1.6}, "host_atoms_well_off_their_sites": 1, "over_the_lowest_form_eV": {"r²SCAN": 1.1}}], "main_hops": [{"hop": 1, "between_forms": ["C", "C"], "atoms_that_move_A": [["Ru", 2.11], ["Ru", 1.8], ["Ru", 1.8], ["Ru", 0.87]], "Ru_at_the_top": {"height_A": 0.6, "neighbours_A": {"Ru": [2.29, 2.3, 2.31, 2.35, 2.82], "Al": [2.78, 2.78, 2.79, 2.8]}, "next_atom_beyond_those_A": 3.42, "Voronoi_volume_A3": 13.3}, "top_over_its_two_ends_eV": {"r²SCAN": [0.78, 0.78]}, "top_over_the_lowest_form_eV": {"r²SCAN": 0.95}}, {"hop": 2, "between_forms": ["C", "F"], "atoms_that_move_A": [["Ru", 1.57], ["Ru", 1.57], ["Ru", 0.98]], "Ru_at_the_top": {"height_A": 0.36, "neighbours_A": {"Ru": [2.2, 2.3, 2.3, 2.51], "Al": [2.64, 2.64, 2.72, 2.72]}, "next_atom_beyond_those_A": 3.31, "Voronoi_volume_A3": 13.3}, "top": "A saddle that converged only to 0.03 eV/Å.", "top_over_its_two_ends_eV": {"r²SCAN": [0.9, 0.27]}, "top_over_the_lowest_form_eV": {"r²SCAN": 1.08}}, {"hop": 3, "between_forms": ["E", "G"], "atoms_that_move_A": [["Ru", 2.47], ["Ru", 1.49]], "Ru_at_the_top": {"height_A": 0.53, "neighbours_A": {"Ru": [2.25, 2.44], "Al": [2.31, 2.31, 2.69, 2.69, 2.73, 2.73]}, "next_atom_beyond_those_A": 3.14, "Voronoi_volume_A3": 13.3, "moment_muB": 0.23}, "top_over_its_two_ends_eV": {"r²SCAN": [1.14, 0.48]}, "top_over_the_lowest_form_eV": {"r²SCAN": 1.58}}, {"hop": 4, "between_forms": ["E", "F"], "atoms_that_move_A": [["Ru", 2.54], ["Ru", 2.16], ["Ru", 1.13]], "Ru_at_the_top": {"height_A": 1.79, "neighbours_A": {"Al": [2.29, 2.29, 2.4, 2.4], "Ru": [2.38, 2.47]}, "next_atom_beyond_those_A": 2.92, "Voronoi_volume_A3": 13.3}, "top_over_its_two_ends_eV": {"r²SCAN": [1.3, 0.93]}, "top_over_the_lowest_form_eV": {"r²SCAN": 1.74}}, {"hop": 5, "between_forms": ["C", "G"], "atoms_that_move_A": [["Ru", 2.55], ["Ru", 2.37], ["Ru", 0.81], ["Ru", 0.8]], "Ru_at_the_top": {"height_A": 1.72, "neighbours_A": {"Al": [2.27, 2.27, 2.4, 2.4], "Ru": [2.41, 2.42]}, "next_atom_beyond_those_A": 2.9, "Voronoi_volume_A3": 13.0, "moment_muB": 0.4}, "top_over_its_two_ends_eV": {"r²SCAN": [1.77, 0.85]}, "top_over_the_lowest_form_eV": {"r²SCAN": 1.95}}], "lowest_route_along_[001]": {"hops_in_a_repeat": 1, "repeat_A": {"[001]": 5.97, "[1-20]": 0.0}, "highest_hop": 1, "migration_barrier_eV": {"r²SCAN": 0.95, "PBEsol": 0.97, "RPBE": 0.82}}, "lowest_route_along_[1-20]": {"hops_in_a_repeat": 4, "repeat_A": {"[001]": 2.98, "[1-20]": 13.34}, "highest_hop": 5, "migration_barrier_eV": {"r²SCAN": 1.95, "PBEsol": 1.94, "RPBE": 1.73}}}], "result": {"in the perfect crystal": {"migration_barrier_eV": {"r²SCAN": 0.07, "PBEsol": 0.07, "RPBE": 0.06}}, "along [001]": {"migration_barrier_eV": {"r²SCAN": 0.95, "PBEsol": 0.97, "RPBE": 0.82}}, "along [1-20]": {"migration_barrier_eV": {"r²SCAN": 1.95, "PBEsol": 1.94, "RPBE": 1.73}}, "segregation_energy_eV_negative_if_bound": {"r²SCAN": -2.63, "PBEsol": -3.17, "RPBE": -2.76}, "easiest_top_over_the_lowest_state_in_the_perfect_crystal_eV": {"r²SCAN": -1.68, "PBEsol": -2.2, "RPBE": -1.94}, "easiest_direction_less_the_perfect_crystal_eV": {"r²SCAN": 0.88, "PBEsol": 0.9, "RPBE": 0.76}, "agreement": "The methods agree on the sign. In r²SCAN, PBEsol and RPBE the migration barrier is higher along the boundary. They span 0.14 eV, or 16% of the largest.", "with_the_segregation_energy_counted": {"about": "That difference plus the segregation energy is the change in the activation energy of the flux that this defect carries, while it's dilute and in equilibrium with the perfect crystal. A strongly bound one soon fills its sites, and then gains less. Another defect may carry more.", "easiest_direction_less_the_perfect_crystal_eV": {"r²SCAN": -1.75, "PBEsol": -2.27, "RPBE": -2.01}, "agreement": "The methods agree on the sign. In r²SCAN, PBEsol and RPBE that flux has a lower activation energy along the boundary. They span 0.52 eV, or 23% of the largest."}, "log10_rates": {"about": "The common logarithm of (kT/h) exp(−E/kT), per second, with that migration barrier as E. The prefactor is assumed, and entropies and correlation are left out, so it may be off by a few powers of ten. It's for a defect that is already there.", "at_100_C": {"easiest direction": {"r²SCAN": 0.1, "PBEsol": -0.2, "RPBE": 1.8, "spread": 2.0}, "perfect crystal": {"r²SCAN": 11.9, "PBEsol": 11.9, "RPBE": 12.1, "spread": 0.2}}, "at_400_C": {"easiest direction": {"r²SCAN": 6.0, "PBEsol": 5.9, "RPBE": 7.0, "spread": 1.1}, "perfect crystal": {"r²SCAN": 12.6, "PBEsol": 12.6, "RPBE": 12.7, "spread": 0.1}}}}, "structures": {"of": "the Ru interstitial, at the boundary, relaxed in r²SCAN", "cell_A": [[8.9491, 0.0, 0.0], [0.0, 13.3405, 0.0], [0.0, 0.0, 23.1187]], "boundary_at_z_A": 11.56, "symbols": "Al Al Al Al Al Al Al Al Al Al Al Al Al Al Al Al Al Al Ru Ru Ru Ru Ru Ru Ru Ru Ru Ru Ru Ru Ru Ru Ru Ru Ru Ru Al Al Al Al Al Al Al Al Al Al Al Al Al Al Al Al Al Al Al Al Al Al Al Al Al Al Al Al Al Al Al Al Al Al Al Al Al Al Al Al Al Al Al Al Al Al Al Al Al Al Al Al Al Al Al Al Al Al Al Al Al Al Al Al Al Al Al Al Al Al Al Al Al Al Al Al Al Al Al Al Al Al Al Al Ru Ru Ru Ru Ru Ru Ru Ru Ru Ru Ru Ru Ru Ru Ru Ru Ru Ru Ru Ru Ru Ru Ru Ru Ru Ru Ru Ru Ru Ru Ru Ru Ru Ru Ru Ru Ru Ru Ru Ru Ru Ru Ru Ru Ru Ru Ru Ru Ru Ru Ru Ru Ru Ru Ru Ru Ru Ru Ru Ru Ru Ru Ru Ru Ru Ru Ru Ru Ru Ru Ru Ru Ru Ru Ru Ru Ru Ru Ru Ru Ru Ru Ru Ru Ru", "lowest_form_A": [[1.49, 8.79, 0.24], [1.49, 2.02, 0.32], [1.49, 5.8, 1.63], [1.49, 12.46, 1.63], [1.49, 3.63, 21.25], [1.49, 12.79, 22.15], [4.47, 8.79, 0.24], [4.47, 2.02, 0.32], [4.47, 5.8, 1.63], [4.47, 12.46, 1.63], [4.47, 3.63, 21.25], [4.47, 12.79, 22.15], [7.46, 8.79, 0.24], [7.46, 2.02, 0.32], [7.46, 5.8, 1.63], [7.46, 12.46, 1.63], [7.46, 3.63, 21.25], [7.46, 12.79, 22.15], [0.0, 10.87, 0.19], [0.0, 4.01, 0.53], [0.0, 7.88, 1.98], [0.0, 8.16, 21.51], [0.0, 1.5, 21.61], [1.49, 6.19, 22.34], [2.98, 10.87, 0.19], [2.98, 4.01, 0.53], [2.98, 7.88, 1.98], [2.98, 8.16, 21.51], [2.98, 1.5, 21.61], [4.47, 6.19, 22.34], [5.97, 10.87, 0.19], [5.97, 4.01, 0.53], [5.97, 7.88, 1.98], [5.97, 8.16, 21.51], [5.97, 1.5, 21.61], [7.46, 6.19, 22.34], [1.49, 3.22, 2.71], [1.49, 9.87, 2.73], [1.49, 7.22, 4.03], [1.49, 0.5, 4.09], [1.49, 4.46, 5.44], [1.5, 11.13, 5.46], [1.48, 1.83, 6.68], [1.48, 8.54, 6.59], [1.45, 5.77, 7.98], [1.49, 12.5, 8.02], [1.45, 3.16, 9.46], [-0.95, 7.71, 10.72], [1.49, 0.57, 10.6], [1.49, 4.56, 11.81], [1.54, 11.33, 11.87], [1.5, 7.45, 13.22], [1.5, 0.84, 13.2], [1.51, 10.11, 14.33], [1.49, 3.43, 14.31], [1.5, 6.11, 15.65], [1.49, 12.81, 15.68], [1.51, 8.86, 17.04], [1.5, 2.2, 17.1], [1.5, 11.5, 18.28], [1.5, 4.82, 18.29], [1.5, 7.51, 19.55], [1.5, 0.84, 19.61], [1.49, 10.25, 21.03], [4.47, 3.22, 2.71], [4.48, 9.87, 2.72], [4.47, 7.2, 4.06], [4.47, 0.5, 4.09], [4.46, 4.47, 5.44], [4.48, 11.14, 5.46], [4.45, 1.82, 6.69], [4.51, 8.52, 6.7], [4.45, 5.83, 7.94], [4.48, 12.51, 8.03], [4.36, 3.04, 9.48], [4.46, 9.8, 9.53], [4.45, 0.55, 10.58], [4.51, 4.47, 11.83], [4.46, 11.3, 11.88], [4.47, 7.47, 13.25], [4.46, 0.84, 13.2], [4.5, 10.1, 14.3], [4.46, 3.4, 14.34], [4.46, 6.13, 15.7], [4.49, 12.81, 15.67], [4.48, 8.85, 17.03], [4.48, 2.2, 17.1], [4.48, 11.5, 18.28], [4.47, 4.82, 18.29], [4.48, 7.51, 19.54], [4.48, 0.84, 19.61], [4.48, 10.25, 21.03], [7.45, 3.22, 2.71], [7.45, 9.87, 2.72], [7.45, 7.2, 4.05], [7.45, 0.5, 4.09], [7.45, 4.47, 5.44], [7.44, 11.14, 5.46], [7.46, 1.81, 6.69], [7.42, 8.53, 6.69], [7.48, 5.84, 7.96], [7.45, 12.51, 8.03], [7.53, 3.06, 9.46], [7.47, 9.89, 9.4], [7.46, 0.54, 10.59], [7.4, 4.35, 11.85], [7.48, 11.27, 11.87], [7.56, 7.57, 13.28], [7.48, 0.84, 13.2], [7.47, 10.12, 14.31], [7.47, 3.41, 14.38], [7.49, 6.12, 15.7], [7.47, 12.81, 15.66], [7.47, 8.86, 17.04], [7.46, 2.2, 17.1], [7.46, 11.5, 18.28], [7.47, 4.82, 18.29], [7.46, 7.51, 19.54], [7.46, 0.84, 19.61], [7.46, 10.25, 21.03], [-0.0, 1.17, 2.05], [-0.0, 11.81, 3.44], [-0.0, 5.17, 3.46], [-0.01, 2.5, 4.7], [-0.02, 9.18, 4.69], [-0.0, 6.51, 6.02], [-0.01, 13.14, 6.06], [-0.03, 3.8, 7.42], [0.03, 10.46, 7.47], [0.01, 1.16, 8.72], [0.08, 7.83, 8.59], [-0.07, 5.29, 10.06], [0.02, 11.86, 10.04], [1.56, 7.37, 10.72], [0.01, 2.44, 11.75], [0.11, 9.38, 12.22], [-0.02, 5.39, 13.57], [0.01, 12.14, 13.62], [0.01, 1.5, 15.05], [0.04, 8.15, 15.08], [0.01, 10.83, 16.3], [0.02, 4.14, 16.32], [0.01, 6.81, 17.65], [0.0, 0.18, 17.65], [0.01, 9.53, 19.02], [0.0, 2.92, 19.13], [0.0, 12.16, 20.3], [0.0, 5.54, 20.38], [2.98, 1.17, 2.05], [2.98, 11.81, 3.44], [2.98, 5.17, 3.46], [2.98, 2.5, 4.7], [3.0, 9.18, 4.7], [2.97, 6.52, 6.04], [2.98, 13.14, 6.06], [2.97, 3.8, 7.43], [2.96, 10.42, 7.52], [2.95, 1.17, 8.71], [2.91, 7.8, 8.62], [2.98, 5.25, 9.98], [2.99, 11.86, 10.02], [4.15, 7.47, 10.7], [2.97, 2.47, 11.77], [3.0, 9.27, 12.11], [2.99, 5.39, 13.6], [3.0, 12.13, 13.64], [2.98, 1.5, 15.05], [2.99, 8.15, 15.04], [3.0, 10.82, 16.29], [2.98, 4.14, 16.31], [2.98, 6.82, 17.65], [2.99, 0.18, 17.65], [2.99, 9.53, 19.02], [2.99, 2.92, 19.13], [2.99, 12.16, 20.3], [2.98, 5.54, 20.37], [5.96, 1.17, 2.05], [5.96, 11.81, 3.44], [5.96, 5.17, 3.46], [5.96, 2.5, 4.7], [5.96, 9.17, 4.7], [5.96, 6.51, 6.06], [5.96, 13.16, 6.06], [5.95, 3.77, 7.42], [5.95, 10.47, 7.46], [5.96, 1.19, 8.71], [6.0, 7.8, 8.91], [5.92, 4.96, 9.78], [5.96, 11.86, 10.07], [6.15, 6.54, 11.57], [5.95, 2.33, 11.72], [5.98, 9.27, 11.99], [5.96, 5.39, 13.76], [5.98, 12.14, 13.6], [5.97, 1.49, 15.04], [5.98, 8.15, 15.06], [5.98, 10.82, 16.28], [5.96, 4.13, 16.34], [5.97, 6.81, 17.65], [5.97, 0.18, 17.65], [5.97, 9.53, 19.01], [5.97, 2.92, 19.14], [5.97, 12.16, 20.3], [5.97, 5.54, 20.37], [1.47, 9.68, 9.64]], "top_of_the_easiest_route_A": [[1.49, 8.79, 0.24], [1.49, 2.02, 0.32], [1.49, 5.8, 1.63], [1.49, 12.46, 1.63], [1.49, 3.63, 21.25], [1.49, 12.79, 22.15], [4.47, 8.79, 0.24], [4.47, 2.02, 0.32], [4.47, 5.8, 1.63], [4.47, 12.46, 1.63], [4.47, 3.63, 21.25], [4.47, 12.79, 22.15], [7.46, 8.79, 0.24], [7.46, 2.02, 0.32], [7.46, 5.8, 1.63], [7.46, 12.46, 1.63], [7.46, 3.63, 21.25], [7.46, 12.79, 22.15], [0.0, 10.87, 0.19], [0.0, 4.01, 0.53], [0.0, 7.88, 1.98], [0.0, 8.16, 21.51], [0.0, 1.5, 21.61], [1.49, 6.19, 22.34], [2.98, 10.87, 0.19], [2.98, 4.01, 0.53], [2.98, 7.88, 1.98], [2.98, 8.16, 21.51], [2.98, 1.5, 21.61], [4.47, 6.19, 22.34], [5.97, 10.87, 0.19], [5.97, 4.01, 0.53], [5.97, 7.88, 1.98], [5.97, 8.16, 21.51], [5.97, 1.5, 21.61], [7.46, 6.19, 22.34], [1.49, 3.21, 2.7], [1.49, 9.85, 2.74], [1.49, 7.18, 4.05], [1.49, 0.47, 4.08], [1.5, 4.42, 5.42], [1.48, 11.08, 5.49], [1.5, 1.77, 6.67], [1.45, 8.46, 6.67], [1.52, 5.78, 7.97], [1.5, 12.4, 8.02], [1.55, 2.99, 9.42], [1.48, 9.73, 9.58], [1.49, 0.48, 10.57], [1.45, 4.35, 11.81], [1.44, 11.39, 11.91], [1.5, 7.63, 13.3], [1.49, 0.94, 13.2], [1.44, 10.22, 14.36], [1.5, 3.54, 14.38], [1.5, 6.18, 15.63], [1.49, 12.89, 15.67], [1.48, 8.93, 17.04], [1.49, 2.26, 17.1], [1.49, 11.55, 18.28], [1.49, 4.88, 18.28], [1.49, 7.54, 19.54], [1.49, 0.88, 19.61], [1.49, 10.26, 21.04], [4.48, 3.21, 2.7], [4.47, 9.85, 2.74], [4.48, 7.18, 4.05], [4.47, 0.47, 4.08], [4.47, 4.42, 5.42], [4.48, 11.07, 5.49], [4.46, 1.77, 6.67], [4.51, 8.46, 6.67], [4.45, 5.78, 7.97], [4.47, 12.4, 8.02], [4.42, 2.99, 9.42], [4.49, 9.73, 9.59], [4.48, 0.48, 10.57], [4.52, 4.36, 11.81], [4.53, 11.39, 11.91], [4.47, 7.63, 13.3], [4.48, 0.94, 13.2], [4.52, 10.22, 14.36], [4.47, 3.54, 14.38], [4.47, 6.18, 15.63], [4.48, 12.89, 15.67], [4.49, 8.93, 17.04], [4.48, 2.26, 17.1], [4.47, 11.55, 18.28], [4.48, 4.88, 18.28], [4.47, 7.54, 19.54], [4.47, 0.88, 19.61], [4.47, 10.26, 21.04], [7.46, 3.21, 2.7], [7.46, 9.85, 2.73], [7.46, 7.17, 4.06], [7.46, 0.46, 4.08], [7.46, 4.42, 5.42], [7.46, 11.08, 5.48], [7.46, 1.76, 6.68], [7.46, 8.43, 6.72], [7.46, 5.79, 7.91], [7.46, 12.44, 8.01], [7.46, 2.91, 9.41], [7.46, 9.64, 9.66], [7.46, 0.46, 10.57], [7.46, 4.45, 11.81], [7.46, 11.31, 11.89], [7.46, 7.57, 13.15], [7.46, 0.94, 13.2], [7.46, 10.16, 14.28], [7.46, 3.53, 14.36], [7.46, 6.17, 15.63], [7.46, 12.9, 15.68], [7.46, 8.92, 17.05], [7.46, 2.26, 17.1], [7.46, 11.55, 18.29], [7.46, 4.88, 18.28], [7.46, 7.54, 19.53], [7.46, 0.88, 19.61], [7.46, 10.27, 21.04], [0.0, 1.16, 2.04], [0.0, 11.78, 3.44], [0.0, 5.15, 3.45], [-0.0, 2.45, 4.68], [-0.01, 9.14, 4.71], [0.01, 6.45, 6.04], [0.0, 13.09, 6.05], [0.01, 3.74, 7.39], [-0.02, 10.36, 7.51], [0.02, 1.08, 8.68], [-1.49, 6.98, 10.74], [-0.06, 4.95, 9.82], [-0.01, 11.78, 10.02], [0.95, 6.73, 11.14], [-0.01, 2.35, 11.64], [0.02, 9.32, 12.02], [0.0, 5.49, 13.57], [-0.02, 12.23, 13.63], [0.0, 1.58, 15.04], [-0.03, 8.22, 15.06], [-0.02, 10.9, 16.3], [0.0, 4.21, 16.32], [0.0, 6.87, 17.62], [0.0, 0.24, 17.66], [0.0, 9.57, 19.02], [-0.0, 2.96, 19.13], [0.0, 12.19, 20.29], [0.0, 5.56, 20.37], [2.98, 1.16, 2.04], [2.98, 11.78, 3.45], [2.98, 5.14, 3.44], [2.98, 2.46, 4.68], [2.98, 9.14, 4.72], [2.98, 6.46, 6.02], [2.98, 13.09, 6.05], [2.98, 3.76, 7.41], [2.98, 10.37, 7.49], [2.98, 1.08, 8.69], [2.98, 7.82, 8.61], [2.98, 5.16, 10.02], [2.98, 11.79, 10.07], [2.98, 7.81, 10.96], [2.98, 2.34, 11.65], [2.98, 9.6, 12.39], [2.98, 5.51, 13.48], [2.98, 12.27, 13.64], [2.98, 1.6, 15.06], [2.98, 8.25, 15.1], [2.98, 10.9, 16.3], [2.98, 4.22, 16.31], [2.98, 6.87, 17.62], [2.98, 0.24, 17.66], [2.98, 9.57, 19.02], [2.98, 2.97, 19.12], [2.98, 12.19, 20.29], [2.98, 5.56, 20.37], [5.97, 1.16, 2.04], [5.97, 11.78, 3.44], [5.96, 5.15, 3.45], [5.97, 2.45, 4.68], [5.98, 9.13, 4.71], [5.96, 6.45, 6.04], [5.96, 13.09, 6.05], [5.95, 3.73, 7.39], [5.99, 10.36, 7.51], [5.95, 1.08, 8.68], [5.94, 7.71, 8.83], [6.02, 4.95, 9.82], [5.98, 11.78, 10.02], [5.01, 6.73, 11.14], [5.98, 2.35, 11.64], [5.94, 9.32, 12.02], [5.96, 5.49, 13.57], [5.99, 12.23, 13.63], [5.96, 1.58, 15.04], [5.99, 8.22, 15.06], [5.98, 10.9, 16.3], [5.96, 4.21, 16.32], [5.97, 6.87, 17.62], [5.96, 0.24, 17.66], [5.97, 9.57, 19.02], [5.97, 2.96, 19.13], [5.96, 12.19, 20.29], [5.97, 5.56, 20.37], [0.02, 7.71, 8.83]]}, "notes_on_the_results": {"doubts": ["For the Ru interstitial, at the boundary: its lowest form has an atom on another element's site, and might come apart."]}, "run_times": ["search for forms and paths on the learned potential PET-MAD (205 atoms): 4,998 s on 16 vCPUs (AMD EPYC).", "r²SCAN relaxations of forms, paths and saddles in the DFT code, 15 runs (129 to 205 atoms): 120 to 3,854 s each on 8 vCPUs (AMD EPYC, Intel Xeon).", "search for forms and paths on the learned potential PET-MAD, 6 runs (129 to 205 atoms): 3 to 1,829 s each on 8 vCPUs (AMD EPYC, Intel Xeon).", "r²SCAN single point, with a search for lower electronic states, in the DFT code, in which at least one calculation stopped for want of memory, 7 runs (205 atoms): 889 to 2,954 s each on 16 vCPUs (AMD EPYC, Intel Xeon, Intel Xeon 6975P-C).", "r²SCAN single point, with a search for lower electronic states, in the DFT code, 7 runs (205 atoms): 486 to 1,822 s each on 32 vCPUs (AMD EPYC, AMD EPYC 9755, Intel Xeon).", "r²SCAN single point, with a search for lower electronic states, in the DFT code, 5 runs (205 atoms): 592 to 1,156 s each on 16 vCPUs (AMD EPYC 9R45, Intel Xeon, Intel Xeon 6975P-C).", "PBEsol stresses of the perfect crystal, for its lattice, in the DFT code (2 atoms): 5 s on 16 vCPUs (AMD EPYC).", "PBEsol single point, with a search for lower electronic states, in the DFT code, 2 runs (205 atoms): 22 to 25 s each on one H100.", "PBEsol single point, with a search for lower electronic states, in the DFT code (205 atoms): 726 s on 16 vCPUs (AMD EPYC 9755).", "RPBE stresses of the perfect crystal, for its lattice, in the DFT code (2 atoms): 5 s on 16 vCPUs (AMD EPYC).", "RPBE single point, with a search for lower electronic states, in the DFT code (205 atoms): 414 s on 16 vCPUs (AMD EPYC).", "RPBE single point, with a search for lower electronic states, in the DFT code, 2 runs (205 atoms): 22 to 25 s each on one H100.", "r²SCAN single point, with a search for lower electronic states, in the DFT code, 4 runs (128 to 204 atoms): 28 to 44 s each on one H200.", "PBEsol single point, with a search for lower electronic states, in the DFT code, 4 runs (128 to 204 atoms): 17 to 28 s each on one H200.", "RPBE single point, with a search for lower electronic states, in the DFT code, 4 runs (128 to 204 atoms): 17 to 23 s each on one H200."]}